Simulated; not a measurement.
{"series": "Ti clusters on Ta(110)", "what_changes": "the number of atoms", "about": "These values are gathered from the members' own records, and the series may have further members that aren't given here. A pair of members is compared in the methods that have both. The methods disagree on it if two put it in opposite orders, each by more than any stated margin, and it's otherwise too close to tell if one is within that margin. Signs are counted likewise. A percentage is null where the mean size is within the margin. Agreement between methods doesn't show that they're right.", "quantities": [{"quantity": "binding of the last atom, against a lone adatom, in eV", "methods_and_checks": ["Slab DFT in our DFT code, on the lowest flat and heaped clusters that a search with learned potentials and DFT found. Each semilocal method relaxed those, and any hybrid's or VASP's values are single points. A positive binding is a gain. One that breaks or much stretches a bond of the slab counts as reacted, and is used only where no other was found, or where most clusters react. A cluster is heaped if an atom sits on top of others, or stands over 1.2 Å above one and clearly further from the slab, so an upright one counts. Any other is called flat, and can be tilted, puckered or even three-dimensional. Either may be a saddle. This method missed our own marks against measurements. In r²SCAN+rVV10, dimers' binding on metals had a median error of 47% (0.09 eV; always guessing the measured median gives 34%), too strong in 6 of 14, with the right sign in 10 of 11 changes over 0.1 eV. Lone atoms' binding, nearly all on metals, had a median error of 26% (0.53 eV; always guessing the measured median gives 15%), too strong in 21 of 26, with the right sign in 48 of 62 changes over 0.1 eV. Whether the flat cluster of six is the lower gave the observed wetting in 50 of 59 pairs, and wrongly said 'wets' in 9 and 'does not wet' in 0, while guessing that metals alone are wetted gets 50. No nitride, silica or passivated face was among these. The search can miss a form's lowest cluster, and the slab, its mesh or a sheet's cell can be too small. A search of twice the effort from another seed, on 25 random pairs whose surface mostly stays intact, ended over 0.1 eV lower for 8 of 129 structures and as much higher for 1 (by at most 1.2 eV, or 11% of that one's binding against free atoms). It found 6 forms that the first hadn't, and missed 3. With a denser mesh (and a metal one layer thicker) or a wider sheet, the binding per atom of 12 clusters of four against free atoms moved by at most 0.09 eV (2%). Heaped less flat moved by at most 0.11 eV (10% of its mean size), but for one case whose new search missed the lowest heap, by 2.0 eV."], "members": [{"member": "2 atoms", "r²SCAN+rVV10": 0.21, "RPBE": 0.32, "PBEsol": 0.4}, {"member": "3 atoms", "r²SCAN+rVV10": 0.44, "RPBE": 0.56, "PBEsol": 0.66}, {"member": "4 atoms", "r²SCAN+rVV10": 0.4, "RPBE": 0.51, "PBEsol": 0.62}, {"member": "5 atoms", "r²SCAN+rVV10": 0.42, "RPBE": 0.48, "PBEsol": 0.58}, {"member": "6 atoms", "r²SCAN+rVV10": 0.4, "RPBE": 0.32, "PBEsol": 0.42}], "agreement": {"margin": 0.05, "all methods": {"on_each_member's_sign": {"agree": 5, "disagree": 0}, "on_each_pair's_order": {"agree": 3, "disagree": 0, "too_close_to_tell": 7}}, "RPBE against r²SCAN+rVV10": {"on_each_member's_sign": {"agree": 5, "disagree": 0}, "on_each_pair's_order": {"agree": 3, "disagree": 0, "too_close_to_tell": 7}, "mean_difference": 0.064, "mean_absolute_difference_as_percent_of_the_mean_size": 25.7, "mean_absolute_difference_in_changes_between_members_as_percent_of_their_mean_size": 93.8}, "PBEsol against r²SCAN+rVV10": {"on_each_member's_sign": {"agree": 5, "disagree": 0}, "on_each_pair's_order": {"agree": 3, "disagree": 0, "too_close_to_tell": 7}, "mean_difference": 0.162, "mean_absolute_difference_as_percent_of_the_mean_size": 43.3, "mean_absolute_difference_in_changes_between_members_as_percent_of_their_mean_size": 95.8}}}, {"quantity": "energy per atom over the bulk metal, in eV", "methods_and_checks": ["Slab DFT in our DFT code, on the lowest flat and heaped clusters that a search with learned potentials and DFT found. Each semilocal method relaxed those, and any hybrid's or VASP's values are single points. A positive binding is a gain. One that breaks or much stretches a bond of the slab counts as reacted, and is used only where no other was found, or where most clusters react. A cluster is heaped if an atom sits on top of others, or stands over 1.2 Å above one and clearly further from the slab, so an upright one counts. Any other is called flat, and can be tilted, puckered or even three-dimensional. Either may be a saddle. This method missed our own marks against measurements. In r²SCAN+rVV10, dimers' binding on metals had a median error of 47% (0.09 eV; always guessing the measured median gives 34%), too strong in 6 of 14, with the right sign in 10 of 11 changes over 0.1 eV. Lone atoms' binding, nearly all on metals, had a median error of 26% (0.53 eV; always guessing the measured median gives 15%), too strong in 21 of 26, with the right sign in 48 of 62 changes over 0.1 eV. Whether the flat cluster of six is the lower gave the observed wetting in 50 of 59 pairs, and wrongly said 'wets' in 9 and 'does not wet' in 0, while guessing that metals alone are wetted gets 50. No nitride, silica or passivated face was among these. The search can miss a form's lowest cluster, and the slab, its mesh or a sheet's cell can be too small. A search of twice the effort from another seed, on 25 random pairs whose surface mostly stays intact, ended over 0.1 eV lower for 8 of 129 structures and as much higher for 1 (by at most 1.2 eV, or 11% of that one's binding against free atoms). It found 6 forms that the first hadn't, and missed 3. With a denser mesh (and a metal one layer thicker) or a wider sheet, the binding per atom of 12 clusters of four against free atoms moved by at most 0.09 eV (2%). Heaped less flat moved by at most 0.11 eV (10% of its mean size), but for one case whose new search missed the lowest heap, by 2.0 eV."], "members": [{"member": "2 atoms", "r²SCAN+rVV10": 0.16, "RPBE": 0.22, "PBEsol": 0.29}, {"member": "3 atoms", "r²SCAN+rVV10": 0.05, "RPBE": 0.09, "PBEsol": 0.14}, {"member": "4 atoms", "r²SCAN+rVV10": 0.0, "RPBE": 0.03, "PBEsol": 0.07}, {"member": "5 atoms", "r²SCAN+rVV10": -0.03, "RPBE": 0.01, "PBEsol": 0.04}, {"member": "6 atoms", "r²SCAN+rVV10": -0.05, "RPBE": 0.02, "PBEsol": 0.05}], "agreement": {"margin": 0.04, "all methods": {"on_each_member's_sign": {"agree": 2, "disagree": 1, "too_close_to_tell": 2}, "on_each_pair's_order": {"agree": 7, "disagree": 0, "too_close_to_tell": 3}}, "RPBE against r²SCAN+rVV10": {"on_each_member's_sign": {"agree": 2, "disagree": 0, "too_close_to_tell": 3}, "on_each_pair's_order": {"agree": 7, "disagree": 0, "too_close_to_tell": 3}, "mean_difference": 0.048, "mean_absolute_difference_as_percent_of_the_mean_size": 82.8, "mean_absolute_difference_in_changes_between_members_as_percent_of_their_mean_size": 20.0}, "PBEsol against r²SCAN+rVV10": {"on_each_member's_sign": {"agree": 2, "disagree": 1, "too_close_to_tell": 2}, "on_each_pair's_order": {"agree": 7, "disagree": 0, "too_close_to_tell": 3}, "mean_difference": 0.092, "mean_absolute_difference_as_percent_of_the_mean_size": 158.6, "mean_absolute_difference_in_changes_between_members_as_percent_of_their_mean_size": 30.0}}}, {"quantity": "heaped less flat, for the whole cluster (positive if flat is lower), in eV", "methods_and_checks": ["Slab DFT in our DFT code, on the lowest flat and heaped clusters that a search with learned potentials and DFT found. Each semilocal method relaxed those, and any hybrid's or VASP's values are single points. A positive binding is a gain. One that breaks or much stretches a bond of the slab counts as reacted, and is used only where no other was found, or where most clusters react. A cluster is heaped if an atom sits on top of others, or stands over 1.2 Å above one and clearly further from the slab, so an upright one counts. Any other is called flat, and can be tilted, puckered or even three-dimensional. Either may be a saddle. This method missed our own marks against measurements. In r²SCAN+rVV10, dimers' binding on metals had a median error of 47% (0.09 eV; always guessing the measured median gives 34%), too strong in 6 of 14, with the right sign in 10 of 11 changes over 0.1 eV. Lone atoms' binding, nearly all on metals, had a median error of 26% (0.53 eV; always guessing the measured median gives 15%), too strong in 21 of 26, with the right sign in 48 of 62 changes over 0.1 eV. Whether the flat cluster of six is the lower gave the observed wetting in 50 of 59 pairs, and wrongly said 'wets' in 9 and 'does not wet' in 0, while guessing that metals alone are wetted gets 50. No nitride, silica or passivated face was among these. The search can miss a form's lowest cluster, and the slab, its mesh or a sheet's cell can be too small. A search of twice the effort from another seed, on 25 random pairs whose surface mostly stays intact, ended over 0.1 eV lower for 8 of 129 structures and as much higher for 1 (by at most 1.2 eV, or 11% of that one's binding against free atoms). It found 6 forms that the first hadn't, and missed 3. With a denser mesh (and a metal one layer thicker) or a wider sheet, the binding per atom of 12 clusters of four against free atoms moved by at most 0.09 eV (2%). Heaped less flat moved by at most 0.11 eV (10% of its mean size), but for one case whose new search missed the lowest heap, by 2.0 eV."], "members": [{"member": "4 atoms", "r²SCAN+rVV10": 2.61, "RPBE": 2.42}, {"member": "5 atoms", "r²SCAN+rVV10": 1.6, "RPBE": 1.43, "PBEsol": 1.53}, {"member": "6 atoms", "r²SCAN+rVV10": 1.57, "RPBE": 1.37, "PBEsol": 1.47}], "agreement": {"margin": 0.05, "all methods": {"on_each_member's_sign": {"agree": 3, "disagree": 0}, "on_each_pair's_order": {"agree": 2, "disagree": 0, "too_close_to_tell": 1}}, "RPBE against r²SCAN+rVV10": {"on_each_member's_sign": {"agree": 3, "disagree": 0}, "on_each_pair's_order": {"agree": 2, "disagree": 0, "too_close_to_tell": 1}, "mean_difference": -0.187, "mean_absolute_difference_as_percent_of_the_mean_size": 9.7, "mean_absolute_difference_in_changes_between_members_as_percent_of_their_mean_size": 2.9}, "PBEsol against r²SCAN+rVV10": {"on_each_member's_sign": {"agree": 2, "disagree": 0}, "on_each_pair's_order": {"agree": 0, "disagree": 0, "too_close_to_tell": 1}, "mean_difference": -0.085, "mean_absolute_difference_as_percent_of_the_mean_size": 5.4, "mean_absolute_difference_in_changes_between_members_as_percent_of_their_mean_size": null}}}]}